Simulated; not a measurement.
{"formula": "Y8NiCu2", "space_group": "C2/m", "property": "a calculation that gave no result", "of": {"calculation": "a calculation of field gradients", "settings": {"element": "Cu", "spin_orbit": false}}, "method": {"name": "a calculation of field gradients, for the crystal as relaxed in r²SCAN", "program": "dft"}, "notes": ["The remaining notes are on the crystal's structure and ground state.", "r²SCAN can give a metal moments that are too large, or that the real one lacks, and can choose the wrong order."], "caution": "The crystal's structure or ground state is in some doubt; see the notes after the results.", "structure": {"cell": {"a": 17.383, "b": 5.107, "c": 6.674, "beta": 106.64}, "sites": [["Y", "4i", 0.0891, 0, 0.4406], ["Y", "4i", 0.1673, 0, 0.9771], ["Y", "4i", 0.3002, 0, 0.6712], ["Y", "4i", 0.4655, 0, 0.2064], ["Ni", "2a", 0, 0, 0], ["Cu", "4i", 0.3147, 0, 0.2732]], "relaxed_in": "r²SCAN", "starting_structure": "a guess, made by putting other elements into a known structure and scaling its cell"}, "ground_state": {"method": "r²SCAN", "program": "dft", "energy_above_hull_meV_per_atom": 51, "magnetic_order": "antiferromagnetic", "kind_of_order_is_decided_in_this_method": false}, "notes_on_the_results": {"notes": ["The electrons settled in another state when they were calculated again.", "The remaining notes are on the crystal's structure and ground state.", "The magnetic order is undecided, since the lowest states are too close to rank with confidence."]}, "run_times": {"this_calculation": ["r²SCAN single point with electric field gradients (22 atoms, 336 k-points, spin-polarised): 36 min on 32 vCPUs (Intel Xeon)."]}}